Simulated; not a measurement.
{"formula": "Y2Ir4InSn3", "space_group": "P-4m2", "property": "orbital make-up of the electronic states", "method": {"name": "r²SCAN, with Löwdin's projections of the states", "program": "our DFT code", "known_error": "In our tests on 61 crystals, our DFT code and VASP agreed within 0.05 eV on a centre and 1 point on a share nine times in ten, but another choice of orbitals often changes a share by 10 to 60% of itself, and typically moves a centre by 0.1 eV, or by 0.3 for an early metal's d and 0.7 for a metal's p."}, "notes": ["Our DFT code projects the states on free atoms' orbitals, made orthogonal by Löwdin's method, and our own script averages over energy, so counts and shares are approximate.", "A shell's centre is the mean energy of the middle 80% of its filled states, over all its element's atoms, and its marks are the means around their 10% and 90% points. Its count includes its share of the bonds, so a formally empty shell has one too.", "Energies are from the Fermi level, and states are counted down to −12 eV, or −17 for Y 4d, In 5s, In 5p, Sn 5s and Sn 5p. A shell may have gaps between its marks, so its centre is a mean and needn't be a level. Weight in a distant band can pull a mark far out, and the centre too.", "Densities of states are of both spins, and are converged to about 5%, except beside narrow peaks and in dips. Those at the Fermi level are averaged over about 0.1 eV, so beside a steep edge they take in its tail.", "The rest of the states lies in shells that aren't named, such as most elements' outer s, or in no orbital, as between the atoms. Most metals' empty p shells aren't projected on, so their neighbours' counts and shares take in part of that weight.", "The d shell of Y is wide enough to take in part of the neighbours' states, so its weight in the filled states and at the Fermi level can be too high.", "These states are calculated without spin–orbit coupling, which would split In 5p, Ir 5d and Sn 5p."], "structure": {"cell": {"a": 4.321, "c": 11.21}, "sites": [["Y", "2g", 0, 0.5, 0.2429], ["Ir", "1a", 0, 0, 0], ["Ir", "1b", 0.5, 0.5, 0], ["Ir", "2g", 0, 0.5, 0.6417], ["In", "1c", 0.5, 0.5, 0.5], ["Sn", "1d", 0, 0, 0.5], ["Sn", "2g", 0, 0.5, 0.8693]], "relaxed_in": "r²SCAN", "starting_structure": "a guess, made by putting other elements into a known structure and scaling its cell"}, "values": {"filled_shells": {"Y 4d": {"electrons_per_atom": 1.8, "centre_eV": -2.55, "lower_mark_eV": -6.8, "upper_mark_eV": -0.3}, "Ir 5d": {"electrons_per_atom": 8.2, "centre_eV": -2.59, "lower_mark_eV": -4.6, "upper_mark_eV": -1.2}, "In 5s": {"electrons_per_atom": 1.1, "centre_eV": -6.39, "lower_mark_eV": -9.7, "upper_mark_eV": -2.5}, "In 5p": {"electrons_per_atom": 2.1, "centre_eV": -3.84, "lower_mark_eV": -8.8, "upper_mark_eV": -0.6}, "Sn 5s": {"electrons_per_atom": 1.3, "centre_eV": -8.36, "lower_mark_eV": -9.9, "upper_mark_eV": -3.5}, "Sn 5p": {"electrons_per_atom": 2.8, "centre_eV": -3.76, "lower_mark_eV": -6.1, "upper_mark_eV": -0.9}}, "states_at_the_fermi_level_per_eV_per_atom": 0.62, "mean_states_per_eV_per_atom_in_ranges_from_the_fermi_level": {"−1.5 to 0 eV": 0.58, "−0.3 to 0 eV": 0.59, "0 to 0.3 eV": 0.55, "0 to 1.5 eV": 0.49}, "shares_at_the_fermi_level_percent": {"Ir 5d": 34, "Y 4d": 26, "Sn 5p": 20, "In 5p": 10, "Sn 5s": 2, "In 5s": 1, "the rest": 7}, "states_at_the_fermi_level_per_eV_per_atom_of_its_element": {"Y 4d": 0.82, "Ir 5d": 0.53, "In 5s": 0.042, "In 5p": 0.59, "Sn 5s": 0.035, "Sn 5p": 0.41}}, "ground_state": {"method": "r²SCAN", "program": "our DFT code", "energy_above_hull_meV_per_atom": 116, "magnetic_order": "none"}, "notes_on_the_results": {"notes": ["Within 1.5 eV of the Fermi level the density of states, per eV and atom and averaged over about 0.1 eV, is highest (0.97) at the lower end of that range. Within 1.5 eV of the Fermi level it is lowest (0.35) at +0.45 eV."]}, "run_times": {"this_property": ["Our DFT code, r²SCAN single point with density of states (10 atoms, 256 k-points, 1,350-point k-mesh for the density of states): 26 s on 16 vCPUs (AMD EPYC)."]}}